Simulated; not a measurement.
{"material": "amorphous Si₅₀La₄₀Y₁₀ oxynitride with 21% N", "family": "silicate, aluminate and oxynitride glasses", "design": {"Al": 0, "Mg": 0, "Sr": 0, "La": 40, "Y": 10, "Sc": 0, "Ta": 0, "Ti": 0, "nitrogen": 21}, "nominal_atomic_percent": {"Si": 19.35, "La": 15.48, "Y": 3.87, "O": 48.42, "N": 12.87}, "method": "One small cell of this glass, which a learned potential quenched from the melt. r²SCAN in the DFT code relaxed the atoms without spin, in a cell whose volume the potential had set, and HSE06 was run on the result. A gap lies between a cell's highest filled and lowest empty levels at Γ, so tail and defect states count. The formation energy is from the elements' crystals and O₂ and N₂ molecules, with no correction. The quench is many orders of magnitude faster than any real melt's, and the glass has no hydrogen or pores, so a deposited film may be denser or lighter. This composition may crystallise, unmix or lose nitrogen when it is really melted.", "check_against_measurements": "None of these values has been checked against measurements.", "atoms_in_the_cell": {"La": 13, "N": 10, "O": 39, "Si": 15, "Y": 3}, "shows_crystalline_order": false, "formation_energy_ev_per_atom": -2.979, "r2scan_gap_ev": 3.739, "hse06_gap_ev": 4.776, "relaxation": {"converged": true, "steps": 7, "energy_change_ev": -0.14, "largest_force_left_ev_per_angstrom": 0.041}, "structure_from_the_learned_potential": {"cubic_cell_side_angstrom": 10.472, "positions_angstrom": {"La": [[0.648, 7.221, 0.328], [9.474, 3.781, 9.203], [3.488, 5.549, 8.109], [5.233, 1.663, 8.775], [5.069, 5.396, 1.186], [3.408, 9.617, 6.097], [0.379, 1.713, 5.953], [7.207, 7.023, 8.29], [7.317, 7.342, 4.493], [1.93, 5.311, 4.34], [6.285, 9.143, 0.533], [2.492, 10.352, 0.942], [9.352, 10.422, 2.737]], "N": [[5.138, 7.131, 9.577], [0.252, 3.523, 3.013], [9.192, 5.673, 7.481], [3.002, 1.912, 9.877], [9.52, 5.162, 0.908], [4.986, 8.38, 4.604], [6.376, 3.256, 5.233], [2.217, 7.873, 4.225], [4.234, 9.101, 2.278], [2.913, 2.834, 2.026]], "O": [[0.749, 2.36, 8.213], [8.637, 3.199, 6.699], [7.321, 6.056, 2.265], [7.234, 5.294, 10.129], [1.202, 5.991, 8.522], [3.376, 7.972, 7.74], [8.292, 2.234, 1.731], [7.816, 2.193, 9.52], [8.638, 5.223, 4.777], [0.26, 9.367, 0.944], [7.551, 8.768, 6.287], [8.558, 1.698, 4.633], [2.256, 2.48, 4.513], [1.109, 9.862, 5.602], [5.961, 1.141, 0.525], [1.334, 10.47, 9.146], [6.915, 0.99, 6.716], [4.436, 9.828, 9.433], [6.899, 9.523, 2.997], [7.331, 9.631, 8.669], [0.412, 4.252, 5.9], [2.974, 1.156, 7.316], [4.881, 0.601, 4.222], [3.429, 4.503, 10.237], [9.303, 0.193, 7.278], [9.864, 8.464, 4.063], [1.388, 5.725, 2.009], [3.995, 6.316, 3.007], [0.579, 7.232, 6.144], [2.703, 8.122, 10.364], [6.202, 5.887, 6.353], [1.056, 0.898, 2.737], [4.031, 4.538, 5.465], [9.997, 7.972, 8.567], [8.282, 7.599, 0.301], [5.186, 3.84, 7.691], [5.831, 3.693, 2.463], [1.005, 3.631, 0.339], [8.291, 0.052, 0.575]], "Si": [[0.046, 6.744, 7.633], [3.745, 7.86, 3.465], [2.634, 3.213, 0.397], [3.915, 8.278, 9.274], [7.539, 1.53, 0.509], [0.771, 8.401, 4.933], [9.335, 4.67, 6.125], [7.563, 2.234, 5.806], [0.376, 4.484, 1.661], [5.533, 4.399, 6.168], [2.001, 1.383, 8.627], [5.33, 9.681, 3.516], [8.11, 6.055, 0.817], [7.793, 10.1, 7.162], [1.56, 2.424, 3.015]], "Y": [[4.495, 2.718, 3.86], [9.695, 9.952, 9.401], [7.891, 3.789, 3.178]]}}, "structure_relaxed_by_dft": {"cubic_cell_side_angstrom": 10.472, "positions_angstrom": {"La": [[0.625, 7.207, 0.341], [9.507, 3.829, 9.199], [3.453, 5.553, 8.124], [5.234, 1.645, 8.777], [5.053, 5.411, 1.185], [3.388, 9.607, 6.037], [0.382, 1.74, 5.94], [7.197, 7.018, 8.322], [7.33, 7.325, 4.53], [1.948, 5.289, 4.301], [6.273, 9.138, 0.565], [2.483, 10.332, 0.929], [9.365, 10.405, 2.736]], "N": [[5.12, 7.158, 9.642], [0.274, 3.523, 3.057], [9.175, 5.693, 7.447], [3.008, 1.941, 9.891], [9.488, 5.137, 0.945], [4.989, 8.365, 4.616], [6.371, 3.264, 5.233], [2.231, 7.9, 4.218], [4.288, 9.058, 2.252], [2.919, 2.888, 2.05]], "O": [[0.811, 2.442, 8.17], [8.639, 3.194, 6.694], [7.278, 6.073, 2.265], [7.239, 5.274, 10.13], [1.152, 5.985, 8.52], [3.426, 7.98, 7.727], [8.314, 2.209, 1.741], [7.935, 2.149, 9.521], [8.607, 5.201, 4.761], [0.268, 9.366, 0.951], [7.585, 8.786, 6.284], [8.547, 1.693, 4.628], [2.258, 2.434, 4.523], [1.062, 9.888, 5.535], [6.01, 1.161, 0.495], [1.297, 0.08, 9.162], [6.9, 0.992, 6.714], [4.434, 9.84, 9.461], [6.927, 9.508, 3.019], [7.334, 9.641, 8.664], [0.393, 4.256, 5.869], [3.001, 1.135, 7.339], [4.894, 0.582, 4.186], [3.386, 4.544, 10.25], [9.305, 0.223, 7.277], [9.853, 8.406, 4.031], [1.374, 5.712, 2.006], [3.974, 6.29, 3.027], [0.586, 7.258, 6.146], [2.647, 8.132, 10.294], [6.186, 5.886, 6.388], [1.061, 0.9, 2.705], [4.018, 4.554, 5.516], [9.959, 7.964, 8.57], [8.281, 7.578, 0.303], [5.2, 3.835, 7.724], [5.84, 3.669, 2.452], [0.984, 3.62, 0.351], [8.31, 0.018, 0.592]], "Si": [[0.026, 6.765, 7.617], [3.768, 7.841, 3.459], [2.624, 3.237, 0.413], [3.914, 8.295, 9.27], [7.599, 1.508, 0.499], [0.756, 8.405, 4.907], [9.32, 4.671, 6.106], [7.558, 2.234, 5.802], [0.359, 4.467, 1.688], [5.527, 4.397, 6.195], [2.018, 1.426, 8.624], [5.357, 9.649, 3.52], [8.088, 6.043, 0.83], [7.805, 10.113, 7.168], [1.573, 2.415, 3.02]], "Y": [[4.501, 2.697, 3.851], [9.691, 9.959, 9.389], [7.873, 3.776, 3.157]]}}, "run_times": ["a learned potential's quench at 7 K/ps in LAMMPS, 4 melts to a run, 4 runs (398 to 403 atoms): 3,228 to 4,548 s each on 4 vCPUs (AMD EPYC).", "a learned potential's quench of 6 small cells in LAMMPS (80 atoms): 207 s on 4 vCPUs (AMD EPYC).", "r²SCAN relaxation, 6 runs (78 to 80 atoms): 30 to 134 s each on 16 vCPUs (AMD EPYC, Intel Xeon).", "r²SCAN single point, 6 runs (78 to 80 atoms): 6 to 15 s each on 16 vCPUs (AMD EPYC, Intel Xeon).", "HSE06 single point, 6 runs (78 to 80 atoms): 16 to 39 s each on 16 vCPUs (AMD EPYC, Intel Xeon)."]}